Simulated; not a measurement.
{"material": "Pnma GdGaO₃(100) on I-42d CuAlS₂(110)", "family": "junctions of semiconductors and insulators", "design": {"substrate": "CuAlS2", "film": "GdGaO3", "fit": 1}, "method": "One abrupt interface between two stoichiometric slabs in vacuum, at 0 K, with the film strained to the substrate. Indices are on the axes of each space group's standard setting. Each crystal was relaxed beforehand in r²SCAN+rVV10 in VASP. The learned potential PET-MAD ranked its faces and endings, and with D3 chose the arrangement, and but for magnetic metals and some other magnets set the film's thinning and inner displacements and each slab's far face, which DFT holds as they are. r²SCAN+rVV10 in our DFT code (PAW, 480 eV, dipole correction) relaxed up to 6 Å on each side of the interface, and the same atoms of each slab alone, for up to three pairs of endings. The values are those of the pair with the highest work of separation less the cost of its two cuts, which is the potential's less what the bare slabs gain in DFT. Band edges are those of the unstrained bulk crystals in HSE06, plus any spin–orbit shift from r²SCAN in VASP, lined up by the atoms' potentials in each slab's middle, and followed to the interface along any field there.", "check_against_measurements": {"summary": "The valence offsets were compared with published measurements on 103 pairs, whatever face was measured, and the conduction offsets on 40, many of them derived from measured gaps. They were 0.91 and 0.93 eV off (root mean square). Half of the valence offsets were within 0.38 eV, but 19 missed by over 1 eV, and the worst by 3.9 eV. Sorted afterwards, those with a face that is said to be made neutral by a partly filled plane, or with a warning of a field, did no better than predicting no change, and those with a gap of over 6 eV were about 1.2 eV off. The work and the dipole are unchecked. About a fifth of the library was added after this comparison: most of its magnets, ordered alloys and semimetals, every crystal of over 24 atoms, and those with Pr, Nd or a noble gas.", "properties": {"valence offset": {"bar": "missed, with a mean error in a change of 0.92 eV, against a bar of 0.35 and 1.76 for predicting no change", "least_change_taken_as_resolved": "0.95 eV"}, "conduction offset": {"bar": "missed, with a mean error in a change of 0.70 eV, against a bar of 0.35 and 1.42 for predicting no change", "least_change_taken_as_resolved": "0.95 eV"}}}, "known_limit": "Where our DFT code holds a lanthanide's 4f shell in the core, it uses pslibrary's PAW files with an added f projector. That projector was set by agreement with VASP, so a repeat in VASP isn't wholly independent. Our DFT code often warns that a k-mesh, which is shifted off Γ, lacks the crystal's symmetry. For 107 bulk crystals with that warning, the HSE06 gaps were within 0.1 eV of VASP's. Its effect on the slabs is untested.", "warnings": ["The 4f electrons of Gd are held in the core, as for a trivalent atom, by pslibrary's PAW files with an added f projector that was set by agreement with VASP.", "Nothing tests how far the two crystals would react in time, or whether this interface could be grown. Other faces, endings or oxygen contents can give very different values."], "substrate": {"formula": "CuAlS2", "space_group": "I-42d", "lattice_lengths_A": [5.277, 5.277, 10.446], "face": "(110)", "cells_in_the_ending": 1, "outer_planes_before_relaxing": "CuAlS₂, CuAlS₂ at 1.9 Å", "on_the_relaxed_bare_face": "each element's outermost atom lies at a depth of 0.0 Å for S, 0.9 Å for Cu and 0.9 Å for Al", "hse06_gap_eV": 3.14, "r2scan_rvv10_gap_without_spin_orbit_coupling_eV": 2.24, "spin_orbit_coupling_included": true, "bare_ionisation_energy_eV": 6.41, "bare_electron_affinity_eV": 3.28}, "film": {"formula": "GdGaO3", "space_group": "Pnma", "lattice_lengths_A": [5.528, 7.578, 5.285], "face": "(100)", "cells_in_the_ending": 1, "outer_planes_before_relaxing": "O₂, GdO at 0.8 Å, Ga₂O at 1.2 Å, Gd at 1.5 Å", "on_the_relaxed_bare_face": "each element's outermost atom lies at a depth of 0.0 Å for O, 0.6 Å for Gd and 1.0 Å for Ga", "note": "The lattice lengths are the unstrained crystal's, and the bare levels the strained film's.", "hse06_gap_eV": 5.82, "r2scan_rvv10_gap_without_spin_orbit_coupling_eV": 4.77, "spin_orbit_coupling_included": true, "bare_ionisation_energy_eV": 7.74, "bare_electron_affinity_eV": 1.92}, "fit": "2 cells of GdGaO₃(100) on 2 of CuAlS₂(110), with [010] along [1-10], in 78.0 Å² and 220 atoms; the film is strained by −1.2% and −1.5% in the plane and +1.5% along its normal", "values": {"valence_offset_eV": -2.86, "conduction_offset_eV": -0.17, "work_of_separation_J_per_m2": 1.51, "shortest_distance_across_A": 1.79, "interface_dipole_eV": -1.53, "alignment": "staggered (type II), with the lower conduction edge in GdGaO₃ and the higher valence edge in CuAlS₂"}, "standard_errors": {}, "definitions": {"valence_offset_eV": "The film's valence edge less the substrate's.", "conduction_offset_eV": "The film's conduction edge less the substrate's.", "work_of_separation_J_per_m2": "The energy to part the interface into two relaxed slabs, with the film still strained.", "shortest_distance_across_A": "The shortest distance between an atom of the substrate and one of the film.", "interface_dipole_eV": "How far joining raises the film's levels against the substrate's, from where a common vacuum level puts them."}, "search": ["the learned potential PET-MAD, with D3's dispersion, relaxed 32 placings, and has a work of separation of 1.52 J/m² for this one", "CuAlS₂ ends, before relaxing and in one cell of its face, in CuAlS₂, CuAlS₂ at 1.9 Å", "GdGaO₃ ends, before relaxing and in one cell of its face, in O₂, GdO at 0.8 Å, Ga₂O at 1.2 Å, Gd at 1.5 Å", "the potential has no spin, and was given Y in place of Gd"], "other_endings": [], "bonding": "shortest distance across 1.79 Å (O–Al, the film's atom first); contacts within 1.17 times their covalent radii and 0.7 Å of both atoms' shortest: O–Al 2.6 per nm² at 1.79–1.80 Å, O–Cu 2.6 per nm² at 2.12–2.15 Å, Gd–S 5.1 per nm² at 2.77–3.43 Å, Ga–Cu 2.6 per nm² at 2.78–2.81 Å", "structure": {"cell_A": [[4.338, 6.073, 0.0], [-8.5, 6.073, 0.0], [0.0, 0.0, 51.2]], "symbols": "S Cu Al S S Cu Al S S Cu Al S S Cu Al S S Cu Al S S Cu Al S S Cu Al S S Cu Al S S Cu Al S S Cu Al S S Cu Al S S Cu Al S S Cu Al S S Cu Al S S Cu Al S S Cu Al S S Cu Al S S Cu Al S S Cu Al S S Cu Al S O O Gd O Ga Ga O Gd O O O O Gd O Ga Ga O Gd O O O O Gd O Ga Ga O Gd O O O O Gd O Ga Ga O Gd O O O O Gd O Ga Ga O Gd O O O O Gd O Ga Ga O Gd O O O O Gd O Ga Ga O Gd O O O O Gd O Ga Ga O Gd O O O O Gd O Ga Ga O Gd O O O O Gd O Ga Ga O Gd O O O O Gd O Ga Ga O Gd O O O O Gd O Ga Ga O Gd O O O O Gd O Ga Ga O Gd O O O O Gd O Ga Ga O Gd O O", "substrate_atoms": 80, "positions_from_the_learned_potential_A": [[-1.0, 5.33, 6.88], [-5.64, 6.25, 7.79], [-3.41, 9.49, 7.8], [-5.28, 8.42, 7.25], [0.04, 2.18, 9.06], [-1.89, 5.83, 8.9], [2.13, 3.02, 9.08], [2.25, 5.28, 9.15], [-5.29, 8.34, 10.94], [-3.12, 9.09, 10.9], [-5.27, 6.08, 10.95], [-0.98, 5.32, 10.97], [2.21, 5.33, 12.79], [2.17, 3.04, 12.82], [-2.08, 6.07, 12.82], [0.01, 2.26, 12.84], [-1.03, 5.29, 14.66], [-5.29, 6.07, 14.68], [-3.12, 9.11, 14.68], [-5.25, 8.37, 14.71], [0.04, 2.3, 16.52], [-2.08, 6.07, 16.55], [2.17, 3.04, 16.55], [2.18, 5.29, 16.57], [-5.28, 8.33, 18.39], [-3.12, 9.11, 18.41], [-5.29, 6.07, 18.41], [-1.0, 5.33, 18.44], [2.22, 5.31, 20.22], [-6.32, 9.09, 20.3], [-2.09, 6.06, 20.29], [0.02, 2.25, 20.3], [-1.02, 5.28, 22.12], [-5.27, 6.03, 22.25], [-3.11, 9.11, 22.08], [-5.24, 8.35, 22.17], [0.12, 2.33, 24.01], [4.21, 6.09, 23.97], [-6.17, 9.31, 24.0], [2.05, 5.43, 24.06], [-7.42, 5.33, 6.88], [0.78, 6.25, 7.79], [-1.33, 3.42, 7.8], [-3.2, 2.35, 7.25], [-2.04, 8.26, 9.06], [-3.97, 11.91, 8.9], [0.05, 9.09, 9.08], [-4.16, 5.28, 9.15], [1.13, 8.34, 10.94], [-1.04, 3.02, 10.9], [1.15, 6.08, 10.95], [-7.4, 5.32, 10.97], [-4.21, 5.33, 12.79], [0.09, 9.11, 12.82], [4.34, 6.07, 12.82], [-2.07, 8.33, 12.84], [-3.11, 11.37, 14.66], [1.13, 6.07, 14.68], [-1.04, 3.04, 14.68], [-3.17, 2.3, 14.71], [-2.04, 8.37, 16.52], [4.34, 6.07, 16.55], [0.09, 9.11, 16.55], [-4.24, 5.29, 16.57], [1.14, 8.33, 18.39], [-1.04, 3.04, 18.41], [1.13, 6.07, 18.41], [-7.42, 5.33, 18.44], [-4.23, 5.35, 20.28], [-4.23, 3.06, 20.3], [-4.16, 12.14, 20.3], [-2.05, 8.33, 20.25], [-3.12, 11.38, 22.14], [1.17, 6.02, 22.1], [-1.01, 3.03, 22.15], [-3.14, 2.26, 22.14], [-2.1, 8.32, 23.88], [-2.16, 6.02, 23.96], [0.05, 8.98, 23.97], [-4.26, 5.18, 24.11], [-3.94, 7.18, 44.32], [-5.93, 4.39, 44.32], [-3.38, 9.26, 43.73], [-7.33, 7.49, 43.73], [-0.39, 0.39, 43.34], [1.64, 3.23, 43.34], [-1.6, 7.99, 43.39], [-5.62, 6.27, 43.19], [-5.2, 8.74, 42.36], [-3.48, 11.14, 42.36], [-3.47, 6.55, 41.66], [-5.19, 4.14, 41.66], [3.01, 4.69, 41.06], [-6.11, 6.62, 40.88], [-2.4, 10.87, 40.67], [-4.59, 7.8, 40.67], [-3.05, 9.02, 40.53], [-3.6, 4.83, 40.23], [-5.62, 9.06, 39.53], [-3.92, 11.43, 39.54], [-3.96, 6.9, 38.97], [-5.69, 4.51, 38.97], [-3.56, 9.38, 38.25], [-7.32, 7.48, 38.04], [3.99, 6.29, 37.86], [1.82, 3.25, 37.86], [-1.8, 8.13, 37.68], [-5.56, 6.23, 37.47], [-5.16, 8.71, 36.75], [-3.43, 11.1, 36.75], [-3.48, 6.55, 36.17], [-5.21, 4.16, 36.16], [2.98, 4.71, 35.45], [-6.09, 6.62, 35.23], [-2.39, 10.84, 35.05], [-4.56, 7.81, 35.05], [-3.03, 8.99, 34.88], [-3.6, 4.83, 34.67], [-5.64, 9.06, 33.95], [-3.92, 11.45, 33.95], [-3.96, 6.9, 33.36], [-5.69, 4.51, 33.36], [-3.56, 9.38, 32.64], [-7.32, 7.48, 32.43], [3.99, 6.29, 32.25], [1.82, 3.25, 32.25], [-1.8, 8.13, 32.07], [-5.56, 6.23, 31.86], [-5.16, 8.71, 31.14], [-3.43, 11.1, 31.14], [-3.48, 6.57, 30.54], [-5.19, 4.15, 30.54], [2.96, 4.73, 29.85], [-6.04, 6.58, 29.64], [-2.39, 10.83, 29.45], [-4.53, 7.82, 29.46], [-3.03, 9.01, 29.19], [-3.56, 4.82, 29.13], [-5.64, 9.02, 28.46], [-3.9, 11.53, 28.49], [-4.02, 6.97, 27.55], [-5.7, 4.56, 27.68], [-3.53, 9.37, 26.92], [-7.39, 7.56, 26.92], [4.0, 6.19, 26.81], [1.88, 3.26, 26.89], [-1.76, 8.14, 26.7], [-5.73, 6.28, 26.19], [-5.45, 8.65, 25.5], [-3.33, 11.26, 25.71], [0.31, 4.14, 44.32], [-1.68, 1.35, 44.32], [0.87, 6.22, 43.73], [-3.08, 4.46, 43.73], [-4.64, 3.43, 43.34], [-2.61, 6.26, 43.34], [2.65, 4.95, 43.39], [-1.37, 3.23, 43.19], [-0.95, 5.7, 42.36], [0.77, 8.11, 42.36], [0.78, 3.52, 41.66], [-0.94, 1.1, 41.66], [-1.24, 7.73, 41.06], [-1.86, 3.59, 40.88], [1.85, 7.84, 40.67], [-0.34, 4.77, 40.67], [1.2, 5.98, 40.53], [0.65, 1.79, 40.23], [-1.37, 6.02, 39.53], [0.33, 8.4, 39.54], [0.29, 3.86, 38.97], [-1.44, 1.47, 38.97], [0.69, 6.35, 38.25], [-3.07, 4.44, 38.04], [-0.26, 9.32, 37.86], [-2.43, 6.29, 37.86], [2.45, 5.1, 37.68], [-1.31, 3.19, 37.47], [-0.91, 5.67, 36.75], [0.82, 8.07, 36.75], [0.77, 3.51, 36.17], [-0.96, 1.12, 36.16], [-1.27, 7.75, 35.45], [-1.84, 3.58, 35.23], [1.86, 7.81, 35.05], [-0.31, 4.77, 35.05], [1.22, 5.96, 34.88], [0.65, 1.79, 34.67], [-1.39, 6.03, 33.95], [0.33, 8.42, 33.95], [0.29, 3.86, 33.36], [-1.44, 1.47, 33.36], [0.69, 6.35, 32.64], [-3.07, 4.44, 32.43], [-0.26, 9.32, 32.25], [-2.43, 6.29, 32.25], [2.45, 5.1, 32.07], [-1.31, 3.19, 31.86], [-0.91, 5.67, 31.14], [0.82, 8.07, 31.14], [0.76, 3.53, 30.53], [-0.96, 1.11, 30.52], [-1.28, 7.76, 29.87], [-1.81, 3.53, 29.62], [1.85, 7.78, 29.44], [-0.3, 4.78, 29.44], [1.2, 5.98, 29.18], [0.68, 1.75, 29.13], [-1.47, 6.01, 28.49], [0.34, 8.41, 28.43], [0.22, 3.88, 27.66], [-1.51, 1.49, 27.53], [0.78, 6.3, 26.84], [-3.13, 4.48, 26.95], [-0.27, 9.26, 26.87], [-2.33, 6.34, 26.81], [2.53, 5.0, 26.86], [-1.42, 3.35, 26.2], [-1.02, 5.54, 25.71], [0.79, 8.37, 25.49]], "relaxed_positions_A": [[-1.0, 5.33, 6.88], [-5.64, 6.25, 7.79], [-3.41, 9.49, 7.8], [-5.28, 8.42, 7.25], [0.04, 2.18, 9.06], [-1.89, 5.83, 8.9], [2.13, 3.02, 9.08], [2.25, 5.28, 9.15], [-5.29, 8.34, 10.94], [-3.12, 9.09, 10.9], [-5.27, 6.08, 10.95], [-0.98, 5.32, 10.97], [2.21, 5.33, 12.79], [2.17, 3.04, 12.82], [-2.08, 6.07, 12.82], [0.01, 2.26, 12.84], [-1.03, 5.29, 14.66], [-5.29, 6.07, 14.68], [-3.12, 9.11, 14.68], [-5.25, 8.37, 14.71], [0.04, 2.3, 16.52], [-2.08, 6.07, 16.55], [2.17, 3.04, 16.55], [2.18, 5.29, 16.57], [-5.28, 8.33, 18.39], [-3.12, 9.11, 18.41], [-5.29, 6.07, 18.41], [-1.0, 5.33, 18.44], [2.21, 5.31, 20.25], [-6.32, 9.1, 20.29], [-2.09, 6.07, 20.28], [0.02, 2.25, 20.29], [-1.05, 5.29, 22.14], [-5.3, 6.03, 22.23], [-3.12, 9.11, 22.1], [-5.24, 8.35, 22.17], [0.14, 2.34, 23.98], [4.18, 6.11, 24.03], [-6.15, 9.31, 23.99], [2.02, 5.42, 24.11], [-7.42, 5.33, 6.88], [0.78, 6.25, 7.79], [-1.33, 3.42, 7.8], [-3.2, 2.35, 7.25], [-2.04, 8.26, 9.06], [-3.97, 11.91, 8.9], [0.05, 9.09, 9.08], [-4.16, 5.28, 9.15], [1.13, 8.34, 10.94], [-1.04, 3.02, 10.9], [1.15, 6.08, 10.95], [-7.4, 5.32, 10.97], [-4.21, 5.33, 12.79], [0.09, 9.11, 12.82], [4.34, 6.07, 12.82], [-2.07, 8.33, 12.84], [-3.11, 11.37, 14.66], [1.13, 6.07, 14.68], [-1.04, 3.04, 14.68], [-3.17, 2.3, 14.71], [-2.04, 8.37, 16.52], [4.34, 6.07, 16.55], [0.09, 9.11, 16.55], [-4.24, 5.29, 16.57], [1.14, 8.33, 18.39], [-1.04, 3.04, 18.41], [1.13, 6.07, 18.41], [-7.42, 5.33, 18.44], [-4.23, 5.35, 20.28], [-4.24, 3.06, 20.28], [-4.16, 12.14, 20.29], [-2.05, 8.33, 20.27], [-3.15, 11.38, 22.16], [1.12, 6.02, 22.13], [-1.02, 3.03, 22.13], [-3.14, 2.25, 22.14], [-2.13, 8.35, 23.95], [-2.2, 6.05, 24.01], [0.06, 8.95, 23.97], [-4.29, 5.15, 24.07], [-3.95, 7.2, 44.35], [-5.94, 4.41, 44.35], [-3.39, 9.28, 43.76], [-7.34, 7.52, 43.76], [-0.39, 0.42, 43.37], [1.63, 3.25, 43.37], [-1.61, 8.01, 43.42], [-5.62, 6.29, 43.22], [-5.21, 8.76, 42.39], [-3.49, 11.17, 42.38], [-3.48, 6.58, 41.69], [-5.2, 4.16, 41.68], [3.0, 4.71, 41.09], [-6.12, 6.64, 40.91], [-2.41, 10.9, 40.7], [-4.6, 7.82, 40.7], [-3.06, 9.04, 40.56], [-3.61, 4.85, 40.26], [-5.62, 9.08, 39.56], [-3.93, 11.46, 39.57], [-3.97, 6.92, 39.0], [-5.7, 4.53, 39.0], [-3.57, 9.41, 38.28], [-7.33, 7.5, 38.07], [3.98, 6.31, 37.89], [1.81, 3.27, 37.89], [-1.8, 8.16, 37.71], [-5.57, 6.25, 37.5], [-5.17, 8.73, 36.78], [-3.44, 11.13, 36.78], [-3.49, 6.57, 36.19], [-5.21, 4.18, 36.19], [2.97, 4.73, 35.47], [-6.1, 6.64, 35.26], [-2.4, 10.87, 35.08], [-4.57, 7.83, 35.08], [-3.04, 9.02, 34.91], [-3.61, 4.85, 34.7], [-5.65, 9.09, 33.97], [-3.92, 11.48, 33.98], [-3.97, 6.92, 33.39], [-5.7, 4.53, 33.39], [-3.57, 9.41, 32.67], [-7.33, 7.5, 32.46], [3.98, 6.31, 32.28], [1.81, 3.27, 32.28], [-1.8, 8.16, 32.1], [-5.57, 6.25, 31.89], [-5.17, 8.73, 31.17], [-3.44, 11.13, 31.17], [-3.48, 6.61, 30.58], [-5.22, 4.16, 30.58], [2.96, 4.75, 29.84], [-6.02, 6.58, 29.64], [-2.39, 10.85, 29.47], [-4.53, 7.82, 29.47], [-3.06, 9.05, 29.23], [-3.57, 4.84, 29.13], [-5.65, 8.99, 28.46], [-3.86, 11.56, 28.49], [-4.0, 6.95, 27.61], [-5.7, 4.55, 27.69], [-3.51, 9.38, 26.92], [-7.42, 7.6, 26.86], [4.01, 6.21, 26.8], [1.89, 3.28, 26.88], [-1.72, 8.11, 26.79], [-5.7, 6.29, 26.16], [-5.43, 8.68, 25.5], [-3.32, 11.28, 25.7], [0.3, 4.16, 44.35], [-1.69, 1.37, 44.35], [0.86, 6.25, 43.76], [-3.09, 4.48, 43.76], [-4.64, 3.45, 43.37], [-2.62, 6.28, 43.37], [2.64, 4.97, 43.42], [-1.37, 3.26, 43.22], [-0.96, 5.72, 42.39], [0.76, 8.13, 42.38], [0.77, 3.54, 41.69], [-0.95, 1.13, 41.68], [-1.25, 7.75, 41.09], [-1.87, 3.61, 40.91], [1.84, 7.86, 40.7], [-0.35, 4.79, 40.7], [1.19, 6.0, 40.56], [0.64, 1.81, 40.26], [-1.37, 6.04, 39.56], [0.32, 8.42, 39.57], [0.28, 3.89, 39.0], [-1.45, 1.5, 39.0], [0.68, 6.37, 38.28], [-3.08, 4.46, 38.07], [-0.27, 9.35, 37.89], [-2.44, 6.31, 37.89], [2.45, 5.12, 37.71], [-1.32, 3.21, 37.5], [-0.92, 5.7, 36.78], [0.81, 8.09, 36.78], [0.76, 3.54, 36.19], [-0.96, 1.14, 36.19], [-1.28, 7.77, 35.47], [-1.85, 3.6, 35.26], [1.85, 7.83, 35.08], [-0.32, 4.79, 35.08], [1.21, 5.98, 34.91], [0.64, 1.82, 34.7], [-1.4, 6.05, 33.97], [0.33, 8.44, 33.98], [0.28, 3.89, 33.39], [-1.45, 1.5, 33.39], [0.68, 6.37, 32.67], [-3.08, 4.46, 32.46], [-0.27, 9.35, 32.28], [-2.44, 6.31, 32.28], [2.45, 5.12, 32.1], [-1.32, 3.21, 31.89], [-0.92, 5.7, 31.17], [0.81, 8.09, 31.17], [0.77, 3.56, 30.57], [-0.98, 1.12, 30.57], [-1.28, 7.77, 29.86], [-1.79, 3.54, 29.64], [1.86, 7.8, 29.45], [-0.3, 4.8, 29.46], [1.17, 6.02, 29.24], [0.66, 1.78, 29.12], [-1.45, 5.99, 28.49], [0.37, 8.46, 28.44], [0.25, 3.91, 27.69], [-1.48, 1.5, 27.62], [0.76, 6.32, 26.86], [-3.14, 4.5, 26.92], [-0.25, 9.27, 26.87], [-2.33, 6.32, 26.81], [2.56, 5.02, 26.95], [-1.39, 3.33, 26.17], [-1.02, 5.54, 25.71], [0.79, 8.37, 25.5]], "largest_force_eV_per_A": 0.006}, "run_times": ["structure search with the learned potential PET-MAD and D3 (220 atoms): 454 s on 16 vCPUs (AMD EPYC).", "r²SCAN+rVV10 potentials and edges of a bulk crystal in our DFT code (8 atoms): 6 s on 16 vCPUs (AMD EPYC).", "HSE06 band edges of a bulk crystal in our DFT code (8 atoms): 15 s on 16 vCPUs (AMD EPYC).", "r²SCAN+rVV10 potentials and edges of a bulk crystal in our DFT code (20 atoms): 6 s on 16 vCPUs (AMD EPYC).", "HSE06 band edges of a bulk crystal in our DFT code (20 atoms): 21 s on 60 vCPUs (AMD EPYC).", "r²SCAN+rVV10 relaxation of a slab in our DFT code, 3 runs (140 to 220 atoms): 277 to 5,285 s each on 16 vCPUs (AMD EPYC, Intel Xeon).", "r²SCAN+rVV10 single point of a slab in our DFT code, 2 runs (140 to 220 atoms): 325 to 3,915 s each on 16 vCPUs (AMD EPYC, Intel Xeon).", "r²SCAN+rVV10 relaxation of a slab in our DFT code (80 atoms): 49 s on 16 vCPUs (AMD EPYC).", "r²SCAN+rVV10 single point of a slab in our DFT code (80 atoms): 33 s on 16 vCPUs (AMD EPYC)."]}